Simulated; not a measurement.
{"material": "I4/mmm WSi₂(001) on F-43m VFeSb(110)", "family": "metals on semiconductors and insulators", "design": {"substrate": "VFeSb", "film": "WSi2", "fit": 1}, "method": "One abrupt interface between two stoichiometric slabs in vacuum, at 0 K, with the film strained to the substrate. Indices are on the axes of each space group's standard setting. Each crystal was relaxed beforehand in r²SCAN+rVV10 in VASP. The learned potential PET-MAD ranked its faces and endings, and with D3 chose the arrangement, and but for magnetic metals and some other magnets set the film's thinning and inner displacements and each slab's far face, which DFT holds as they are. r²SCAN+rVV10 in our DFT code (PAW, 480 eV, dipole correction) relaxed up to 6 Å on each side of the interface, and the same atoms of each slab alone, for up to three pairs of endings. The values are those of the pair with the highest work of separation less the cost of its two cuts, which is the potential's less what the bare slabs gain in DFT. Band edges are those of the unstrained bulk crystals in HSE06, plus any spin–orbit shift from r²SCAN in VASP, lined up by the atoms' potentials in each slab's middle, and followed to the interface along any field there.", "check_against_measurements": {"summary": "The barriers were compared with published measurements on 249 pairs, whatever face was measured and with a pair's two barriers related by its measured gap, and were 0.45 eV off for electrons and 0.53 for holes (root mean square), with the largest misses on wide gaps. Their differences between two substrates under one metal beat predicting none, though for electrons only narrowly without the gaps of over 5 eV, but those between two metals on one substrate didn't: they were 0.44 eV off against 0.38, though 70% of those measured at 0.2 eV or more had the right sign. The works were compared with those of 62 pairs, mostly from liquid drops on ceramics or glass and then raised by 28% (the median by which the solid metals' calculated surface energies exceed their liquids' measured surface tensions), and were 0.76 J/m² too high on average, most of all on nitrides, SiC and diamond, and their differences were worse than predicting none (1.04 against 0.54 J/m²). The dipole is unchecked. Where two metals' barriers were calculated to differ by 0.65 eV or more, the measured difference was typically a third of that, so a ranking of metals is the calculation's, and may not hold in real contacts. The 25 electron barriers that were calculated at 0.6 eV or less, with 1.5 eV or more for holes, were 0.5 eV too low on average. About a fifth of the library was added after this comparison: most of its magnets, ordered alloys and semimetals, every crystal of over 24 atoms, and those with Pr, Nd or a noble gas. Eleven electron barriers with those metals, seven of them Cr's, were then 0.77 eV off, or 0.43 without Cr on BN, which was 2.2 eV too low. Three more were stopped unfinished.", "properties": {"electron barrier": {"bar": "missed, with an error in a change of substrate of 0.63 eV, against a bar of 0.40 and 1.31 for predicting no change", "least_change_taken_as_resolved": "0.65 eV"}, "hole barrier": {"bar": "missed, with an error in a change of substrate of 0.80 eV, against a bar of 0.40 and 1.71 for predicting no change", "least_change_taken_as_resolved": "0.8 eV"}}, "failed": {"a barrier's change between two metals on one substrate": "an error of 0.44 eV, against a bar of 0.40 and 0.38 for predicting no change", "work of separation": "an error in a change of 1.04 J/m², against a bar of 0.45 and 0.54 for predicting no change"}}, "known_limit": "Against measurements of liquid metals on crystals with a gap, this method's works of separation did worse than predicting no change. They are those of ideal, clean faces, and can be many times the measured ones, above all on diamond, SiC and nitrides. Our DFT code often warns that a k-mesh, which is shifted off Γ, lacks the crystal's symmetry. For 107 bulk crystals with that warning, the HSE06 gaps were within 0.1 eV of VASP's. Its effect on the slabs is untested.", "warnings": ["Nothing tests how far the two crystals would react in time, or whether this interface could be grown. Other faces, endings or oxygen contents can give very different values."], "caution": "Some of these results are doubtful; see the notes after them.", "substrate": {"formula": "VFeSb", "space_group": "F-43m", "lattice_lengths_A": [5.738, 5.738, 5.738], "face": "(110)", "cells_in_the_ending": 1, "outer_planes_before_relaxing": "VFeSb, VFeSb at 2.0 Å", "on_the_relaxed_bare_face": "each element's outermost atom lies at a depth of 0.0 Å for Sb, 0.5 Å for Fe and 0.5 Å for V", "hse06_gap_eV": 1.44, "r2scan_rvv10_gap_without_spin_orbit_coupling_eV": 0.6, "spin_orbit_coupling_included": true, "bare_ionisation_energy_eV": 4.93, "bare_electron_affinity_eV": 3.48}, "film": {"formula": "WSi2", "space_group": "I4/mmm", "lattice_lengths_A": [3.204, 3.204, 7.795], "face": "(001)", "cells_in_the_ending": 1, "outer_planes_before_relaxing": "Si, W at 1.3 Å, Si at 2.6 Å", "on_the_relaxed_bare_face": "each element's outermost atom lies at a depth of 0.0 Å for Si and 1.3 Å for W", "note": "The lattice lengths are the unstrained crystal's, and the bare levels the strained film's.", "bare_work_function_eV": 4.62}, "fit": "9 cells of WSi₂(001) on 4 of VFeSb(110), with [130] along [1-1-1], in 93.1 Å² and 213 atoms; the film is strained by +3.4% and −2.5% in the plane and −0.1% along its normal", "values": {"electron_barrier_eV": 0.43, "hole_barrier_eV": 1.01, "work_of_separation_J_per_m2": 3.16, "shortest_distance_across_A": 2.21, "interface_dipole_eV": 0.7}, "standard_errors": {}, "definitions": {"electron_barrier_eV": "The substrate's conduction edge less the Fermi level.", "hole_barrier_eV": "The Fermi level less the substrate's valence edge.", "work_of_separation_J_per_m2": "The energy to part the interface into two relaxed slabs, with the film still strained.", "shortest_distance_across_A": "The shortest distance between an atom of the substrate and one of the film.", "interface_dipole_eV": "How far joining raises the film's levels against the substrate's, from where a common vacuum level puts them."}, "search": ["the learned potential PET-MAD, with D3's dispersion, relaxed 32 placings, and has a work of separation of 3.10 J/m² for this one", "VFeSb ends, before relaxing and in one cell of its face, in VFeSb, VFeSb at 2.0 Å", "WSi₂ ends, before relaxing and in one cell of its face, in Si, W at 1.3 Å, Si at 2.6 Å"], "other_endings": [], "bonding": "shortest distance across 2.21 Å (Si–Fe, the film's atom first); contacts within 1.17 times their covalent radii and 0.7 Å of both atoms' shortest: Si–Fe 8.6 per nm² at 2.21–2.66 Å, Si–V 10.7 per nm² at 2.35–3.06 Å, Si–Sb 5.4 per nm² at 2.49–2.89 Å, W–V 2.1 per nm² at 2.98–3.09 Å, W–Fe 1.1 per nm² at 3.02 Å", "structure": {"cell_A": [[8.115, 5.738, 0.0], [-8.115, 5.738, 0.0], [0.0, 0.0, 46.08]], "symbols": "V Fe Sb V Fe Sb V Fe Sb V Fe Sb V Fe Sb V Fe Sb V Fe Sb V Fe Sb V Fe Sb V Fe Sb V Fe Sb V Fe Sb V Fe Sb V Fe Sb V Fe Sb V Fe Sb V Fe Sb V Fe Sb V Fe Sb V Fe Sb V Fe Sb V Fe Sb V Fe Sb V Fe Sb V Fe Sb V Fe Sb V Fe Sb V Fe Sb V Fe Sb V Fe Sb V Fe Sb V Fe Sb V Fe Sb V Fe Sb V Fe Sb V Fe Sb V Fe Sb V Fe Sb V Fe Sb V Fe Sb V Fe Sb V Fe Sb V Fe Sb V Fe Sb Si W Si Si W Si Si W Si Si W Si Si W Si Si W Si Si W Si Si W Si Si W Si Si W Si Si W Si Si W Si Si W Si Si W Si Si W Si Si W Si Si W Si Si W Si Si W Si Si W Si Si W Si Si W Si Si W Si Si W Si Si W Si Si W Si Si W Si", "substrate_atoms": 132, "positions_from_the_learned_potential_A": [[-4.06, 5.59, 7.13], [-2.03, 9.94, 7.13], [-4.06, 8.42, 6.71], [-2.03, 8.59, 8.83], [-4.06, 7.09, 8.91], [-2.03, 5.71, 9.04], [-4.06, 5.7, 11.03], [-2.03, 10.01, 11.05], [-4.06, 8.56, 10.93], [-2.03, 8.61, 13.01], [-4.06, 7.17, 13.01], [-2.03, 5.74, 13.01], [-4.06, 5.74, 15.04], [6.09, 4.3, 15.04], [4.06, 2.87, 15.04], [-2.03, 8.61, 17.07], [-4.06, 7.17, 17.07], [-2.03, 5.74, 17.07], [-4.06, 5.74, 19.1], [6.09, 4.3, 19.1], [4.06, 2.87, 19.1], [-2.03, 8.61, 21.12], [-4.06, 7.17, 21.12], [-2.03, 5.74, 21.12], [-4.08, 5.79, 23.2], [6.09, 4.32, 23.21], [4.07, 2.9, 23.11], [-2.0, 8.61, 25.13], [-4.11, 7.22, 25.14], [-2.07, 5.78, 25.26], [-4.22, 6.17, 27.43], [-1.94, 10.1, 27.57], [3.99, 3.17, 26.94], [-0.0, 11.33, 7.13], [2.03, 4.2, 7.13], [-0.0, 2.68, 6.71], [2.03, 2.85, 8.83], [-0.0, 1.35, 8.91], [-6.09, 5.71, 9.04], [0.0, 11.43, 11.03], [2.03, 4.27, 11.05], [-0.0, 2.83, 10.93], [2.03, 2.87, 13.01], [0.0, 1.43, 13.01], [-6.09, 5.74, 13.01], [0.0, 0.0, 15.04], [2.03, 4.3, 15.04], [0.0, 2.87, 15.04], [2.03, 2.87, 17.07], [0.0, 1.43, 17.07], [-6.09, 5.74, 17.07], [0.0, 0.0, 19.1], [2.03, 4.3, 19.1], [-0.0, 2.87, 19.1], [2.03, 2.87, 21.12], [0.0, 1.43, 21.12], [-6.09, 5.74, 21.12], [-0.0, 0.04, 23.2], [2.03, 4.3, 23.18], [0.01, 2.91, 23.08], [2.02, 2.89, 25.04], [-0.04, 1.41, 25.05], [-6.12, 5.73, 25.35], [7.7, 6.03, 27.48], [1.95, 4.74, 27.47], [0.1, 2.92, 26.97], [-0.0, 5.59, 7.13], [2.03, 9.94, 7.13], [-0.0, 8.42, 6.71], [2.03, 8.59, 8.83], [-0.0, 7.09, 8.91], [2.03, 5.71, 9.04], [0.0, 5.7, 11.03], [2.03, 10.01, 11.05], [-0.0, 8.56, 10.93], [2.03, 8.61, 13.01], [0.0, 7.17, 13.01], [2.03, 5.74, 13.01], [0.0, 5.74, 15.04], [-6.09, 4.3, 15.04], [0.0, 8.61, 15.04], [2.03, 8.61, 17.07], [0.0, 7.17, 17.07], [2.03, 5.74, 17.07], [0.0, 5.74, 19.1], [-6.09, 4.3, 19.1], [-0.0, 8.61, 19.1], [2.03, 8.61, 21.12], [0.0, 7.17, 21.12], [2.03, 5.74, 21.12], [-0.04, 5.79, 23.17], [-6.06, 4.33, 23.23], [0.01, 8.66, 23.1], [2.09, 8.63, 25.04], [-0.05, 7.25, 25.11], [1.96, 5.77, 25.19], [-0.06, 5.94, 27.34], [-5.77, 4.55, 27.66], [0.22, 8.91, 26.94], [4.06, 5.59, 7.13], [-2.03, 4.2, 7.13], [4.06, 8.42, 6.71], [-2.03, 2.85, 8.83], [4.06, 7.09, 8.91], [6.08, 5.71, 9.04], [4.06, 5.7, 11.03], [-2.03, 4.27, 11.05], [4.06, 8.56, 10.93], [-2.03, 2.87, 13.01], [4.06, 7.17, 13.01], [6.09, 5.74, 13.01], [4.06, 5.74, 15.04], [-2.03, 4.3, 15.04], [-4.06, 2.87, 15.04], [-2.03, 2.87, 17.07], [4.06, 7.17, 17.07], [6.09, 5.74, 17.07], [4.06, 5.74, 19.1], [-2.03, 4.3, 19.1], [-4.06, 2.87, 19.1], [-2.03, 2.87, 21.12], [4.06, 7.17, 21.12], [6.09, 5.74, 21.12], [4.06, 5.77, 23.18], [-2.01, 4.33, 23.2], [-4.03, 2.91, 23.09], [-1.95, 2.89, 25.03], [4.03, 7.14, 25.05], [6.04, 5.7, 25.3], [3.91, 6.02, 27.32], [-1.77, 4.55, 27.4], [-3.9, 3.09, 26.81], [0.15, 4.08, 39.37], [2.41, 4.39, 38.1], [0.15, 4.07, 36.85], [2.4, 4.39, 35.55], [0.15, 4.07, 34.26], [2.4, 4.39, 32.97], [0.15, 4.07, 31.68], [2.42, 4.36, 30.41], [0.16, 4.22, 29.2], [-1.65, 1.53, 39.37], [0.6, 1.84, 38.1], [-1.65, 1.52, 36.85], [0.6, 1.84, 35.55], [-1.65, 1.52, 34.26], [0.59, 1.84, 32.96], [-1.67, 1.52, 31.64], [0.56, 1.86, 30.38], [-1.82, 1.52, 29.04], [4.66, 4.71, 39.37], [6.91, 5.03, 38.1], [4.66, 4.71, 36.85], [6.91, 5.03, 35.55], [4.66, 4.71, 34.26], [6.91, 5.04, 32.97], [4.66, 4.7, 31.69], [6.92, 5.03, 30.4], [4.69, 4.77, 29.24], [-2.55, 5.99, 39.37], [-0.3, 6.31, 38.1], [-2.55, 5.99, 36.85], [-0.3, 6.3, 35.55], [-2.56, 5.99, 34.26], [-0.3, 6.31, 32.98], [-2.56, 5.98, 31.66], [-0.29, 6.34, 30.44], [-2.39, 5.94, 29.09], [-4.35, 3.44, 39.37], [-2.1, 3.76, 38.1], [-4.36, 3.44, 36.85], [-2.1, 3.75, 35.55], [-4.36, 3.44, 34.26], [-2.1, 3.75, 32.97], [-4.35, 3.44, 31.7], [-2.09, 3.74, 30.39], [-4.36, 3.42, 29.24], [1.96, 6.63, 39.37], [4.21, 6.95, 38.1], [1.96, 6.62, 36.85], [4.21, 6.94, 35.55], [1.95, 6.62, 34.26], [4.21, 6.94, 32.98], [1.96, 6.63, 31.66], [4.17, 6.94, 30.41], [1.96, 6.54, 29.06], [2.86, 2.16, 39.37], [-3.0, 8.22, 38.1], [2.86, 2.16, 36.85], [-3.01, 8.22, 35.55], [2.85, 2.16, 34.26], [-3.01, 8.21, 32.97], [2.84, 2.14, 31.66], [-3.02, 8.21, 30.42], [2.81, 2.11, 29.12], [-7.06, 5.35, 39.37], [-4.81, 5.67, 38.1], [-7.06, 5.35, 36.85], [-4.81, 5.67, 35.55], [-7.06, 5.35, 34.26], [-4.8, 5.67, 32.97], [-7.06, 5.35, 31.68], [-4.8, 5.65, 30.38], [-7.06, 5.41, 29.22], [-0.75, 8.54, 39.37], [1.5, 8.86, 38.1], [-0.75, 8.54, 36.85], [1.5, 8.86, 35.55], [-0.75, 8.54, 34.26], [1.5, 8.85, 32.97], [-0.75, 8.56, 31.69], [1.5, 8.87, 30.41], [-0.8, 8.5, 29.19]], "relaxed_positions_A": [[-4.06, 5.59, 7.13], [-2.03, 9.94, 7.13], [-4.06, 8.42, 6.71], [-2.03, 8.59, 8.83], [-4.06, 7.09, 8.91], [-2.03, 5.71, 9.04], [-4.06, 5.7, 11.03], [-2.03, 10.01, 11.05], [-4.06, 8.56, 10.93], [-2.03, 8.61, 13.01], [-4.06, 7.17, 13.01], [-2.03, 5.74, 13.01], [-4.06, 5.74, 15.04], [6.09, 4.3, 15.04], [4.06, 2.87, 15.04], [-2.03, 8.61, 17.07], [-4.06, 7.17, 17.07], [-2.03, 5.74, 17.07], [-4.06, 5.74, 19.1], [6.09, 4.3, 19.1], [4.06, 2.87, 19.1], [-2.03, 8.61, 21.12], [-4.06, 7.17, 21.12], [-2.03, 5.74, 21.12], [-4.08, 5.78, 23.21], [6.09, 4.33, 23.23], [4.07, 2.9, 23.12], [-2.01, 8.57, 25.16], [-4.09, 7.25, 25.19], [-2.06, 5.75, 25.29], [-4.17, 6.12, 27.51], [-1.94, 9.93, 27.63], [3.95, 3.16, 26.99], [-0.0, 11.33, 7.13], [2.03, 4.2, 7.13], [-0.0, 2.68, 6.71], [2.03, 2.85, 8.83], [-0.0, 1.35, 8.91], [-6.09, 5.71, 9.04], [0.0, 11.43, 11.03], [2.03, 4.27, 11.05], [-0.0, 2.83, 10.93], [2.03, 2.87, 13.01], [0.0, 1.43, 13.01], [-6.09, 5.74, 13.01], [0.0, 0.0, 15.04], [2.03, 4.3, 15.04], [0.0, 2.87, 15.04], [2.03, 2.87, 17.07], [0.0, 1.43, 17.07], [-6.09, 5.74, 17.07], [0.0, 0.0, 19.1], [2.03, 4.3, 19.1], [0.0, 2.87, 19.1], [2.03, 2.87, 21.12], [0.0, 1.43, 21.12], [-6.09, 5.74, 21.12], [-0.02, 0.04, 23.21], [2.02, 4.29, 23.19], [-0.0, 2.91, 23.08], [1.99, 2.9, 25.07], [-0.04, 1.43, 25.05], [-6.11, 5.75, 25.38], [7.62, 5.94, 27.58], [1.8, 4.67, 27.46], [0.06, 2.83, 27.02], [-0.0, 5.59, 7.13], [2.03, 9.94, 7.13], [-0.0, 8.42, 6.71], [2.03, 8.59, 8.83], [-0.0, 7.09, 8.91], [2.03, 5.71, 9.04], [0.0, 5.7, 11.03], [2.03, 10.01, 11.05], [-0.0, 8.56, 10.93], [2.03, 8.61, 13.01], [0.0, 7.17, 13.01], [2.03, 5.74, 13.01], [0.0, 5.74, 15.04], [-6.09, 4.3, 15.04], [0.0, 8.61, 15.04], [2.03, 8.61, 17.07], [0.0, 7.17, 17.07], [2.03, 5.74, 17.07], [0.0, 5.74, 19.1], [-6.09, 4.3, 19.1], [0.0, 8.61, 19.1], [2.03, 8.61, 21.12], [0.0, 7.17, 21.12], [2.03, 5.74, 21.12], [-0.03, 5.79, 23.18], [-6.05, 4.35, 23.24], [0.01, 8.68, 23.1], [2.1, 8.61, 25.03], [-0.06, 7.24, 25.07], [1.96, 5.77, 25.22], [-0.07, 5.93, 27.4], [-5.75, 4.51, 27.64], [0.25, 8.81, 26.94], [4.06, 5.59, 7.13], [-2.03, 4.2, 7.13], [4.06, 8.42, 6.71], [-2.03, 2.85, 8.83], [4.06, 7.09, 8.91], [6.08, 5.71, 9.04], [4.06, 5.7, 11.03], [-2.03, 4.27, 11.05], [4.06, 8.56, 10.93], [-2.03, 2.87, 13.01], [4.06, 7.17, 13.01], [6.09, 5.74, 13.01], [4.06, 5.74, 15.04], [-2.03, 4.3, 15.04], [-4.06, 2.87, 15.04], [-2.03, 2.87, 17.07], [4.06, 7.17, 17.07], [6.09, 5.74, 17.07], [4.06, 5.74, 19.1], [-2.03, 4.3, 19.1], [-4.06, 2.87, 19.1], [-2.03, 2.87, 21.12], [4.06, 7.17, 21.12], [6.09, 5.74, 21.12], [4.06, 5.77, 23.19], [-2.02, 4.34, 23.2], [-4.03, 2.92, 23.07], [-1.96, 2.88, 25.05], [4.01, 7.15, 25.0], [6.02, 5.7, 25.35], [3.84, 6.02, 27.44], [-1.81, 4.48, 27.42], [-3.9, 2.99, 26.84], [0.18, 4.06, 39.42], [2.43, 4.38, 38.15], [0.17, 4.06, 36.9], [2.42, 4.37, 35.6], [0.17, 4.06, 34.31], [2.42, 4.37, 33.01], [0.19, 4.05, 31.7], [2.44, 4.35, 30.4], [0.15, 4.18, 29.2], [-1.63, 1.51, 39.42], [0.62, 1.83, 38.15], [-1.63, 1.51, 36.9], [0.62, 1.82, 35.6], [-1.63, 1.51, 34.31], [0.61, 1.82, 32.99], [-1.65, 1.49, 31.66], [0.59, 1.84, 30.4], [-1.94, 1.49, 29.0], [4.68, 4.7, 39.42], [6.93, 5.01, 38.15], [4.68, 4.69, 36.9], [6.93, 5.01, 35.6], [4.68, 4.69, 34.31], [6.93, 5.02, 33.01], [4.66, 4.68, 31.72], [6.94, 4.99, 30.4], [4.72, 4.78, 29.27], [-2.53, 5.97, 39.42], [-0.28, 6.29, 38.15], [-2.53, 5.97, 36.9], [-0.28, 6.29, 35.6], [-2.54, 5.97, 34.31], [-0.28, 6.29, 33.02], [-2.54, 5.96, 31.67], [-0.24, 6.32, 30.46], [-2.3, 5.92, 29.1], [-4.33, 3.42, 39.42], [-2.08, 3.74, 38.15], [-4.34, 3.42, 36.9], [-2.08, 3.74, 35.6], [-4.34, 3.42, 34.31], [-2.07, 3.73, 33.01], [-4.32, 3.41, 31.74], [-2.07, 3.71, 30.4], [-4.33, 3.41, 29.25], [1.98, 6.61, 39.42], [4.23, 6.93, 38.15], [1.98, 6.61, 36.9], [4.23, 6.92, 35.6], [1.97, 6.61, 34.31], [4.23, 6.92, 33.02], [1.97, 6.62, 31.7], [4.18, 6.93, 30.47], [1.97, 6.58, 29.06], [2.88, 2.15, 39.42], [-2.98, 8.2, 38.15], [2.88, 2.14, 36.9], [-2.99, 8.2, 35.6], [2.87, 2.14, 34.31], [-2.98, 8.19, 33.0], [2.84, 2.14, 31.68], [-2.97, 8.18, 30.39], [2.8, 2.09, 29.15], [-7.04, 5.33, 39.42], [-4.79, 5.65, 38.15], [-7.04, 5.33, 36.9], [-4.79, 5.65, 35.6], [-7.04, 5.33, 34.31], [-4.78, 5.66, 33.01], [-7.05, 5.34, 31.7], [-4.79, 5.64, 30.38], [-7.03, 5.37, 29.22], [-0.73, 8.52, 39.42], [1.52, 8.84, 38.15], [-0.73, 8.52, 36.9], [1.52, 8.84, 35.6], [-0.73, 8.52, 34.31], [1.53, 8.84, 33.01], [-0.72, 8.54, 31.72], [1.54, 8.86, 30.44], [-0.73, 8.45, 29.21]], "largest_force_eV_per_A": 0.074}, "notes_on_the_results": {"warnings": ["The slab of VFeSb carries a field, by which its levels are put 0.33 eV lower at the interface than in its middle. The values are less sure for that.", "Alone, the slab of VFeSb has states deep in its gap, as a face that isn't fully reconstructed does. Its bare levels, the dipole and the work may therefore be far from a real surface's, and so may the line-up where the crystals hardly bond."]}, "run_times": ["structure search with the learned potential PET-MAD and D3 (213 atoms): 435 s on 16 vCPUs (AMD EPYC).", "r²SCAN+rVV10 potentials and edges of a bulk crystal in our DFT code (3 atoms): 7 s on 16 vCPUs (Intel Xeon).", "HSE06 band edges of a bulk crystal in our DFT code (3 atoms): 13 s on 16 vCPUs (AMD EPYC).", "r²SCAN+rVV10 relaxation of a slab in our DFT code, 3 runs (81 to 213 atoms): 53 to 1,458 s each on 16 vCPUs (Intel Xeon).", "r²SCAN+rVV10 single point of a slab in our DFT code (213 atoms): 500 s on 60 vCPUs (Intel Xeon).", "r²SCAN+rVV10 single point of a slab in our DFT code, 2 runs (81 to 132 atoms): 114 to 905 s each on 16 vCPUs (Intel Xeon)."]}